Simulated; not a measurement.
{"series": "Ideal strengths of AlB2-type TiB2", "what_changes": "the load", "about": "These values are gathered from the members' own records, and the series may have further members that aren't given here. A pair of members is compared in the methods that have both. The methods disagree on it if two put it in opposite orders, each by more than any stated margin, and it's otherwise too close to tell if one is within that margin. Signs are counted likewise. A percentage is null where the mean size is within the margin. Agreement between methods doesn't show that they're right.", "quantities": [{"quantity": "the peak stress, in GPa", "methods_and_checks": [{"for": ["tension along [0 0 0 1]", "tension along [1 0 -1 0]", "tension along [2 -1 -1 0]"], "about": "The ideal strength is the first peak of the true stress against the engineering strain, along a path that keeps the cell's periodicity and the symmetry that the load leaves. It is an upper bound for a crystal with no defects, and real ones usually fail far below it. Each functional followed its own path in VASP 6.6.1 (a patched build). On the cases calculated so far, the main method missed its check against published measurements, most of them taken from abstracts or at second hand: the limit in tension should be at least the strength of the best whiskers, nanowires and sheets, and was 2.4 times that at the median of 31 axes. But it was over 10% below in 5, mostly fcc metals along [1 1 0], whose measurements are themselves doubtful. Over all, the order was right in 84% of the pairs whose measurements differ by over 30%."}, {"for": ["shear on (0 0 0 1) along [1 -1 0 0]", "shear on (0 0 0 1) along [2 -1 -1 0]", "shear on (1 0 -1 0) along [-1 2 -1 0]"], "about": "The ideal strength is the first peak of the true stress against the engineering strain, along a path that keeps the cell's periodicity and the symmetry that the load leaves. It is an upper bound for a crystal with no defects, and real ones usually fail far below it. Each functional followed its own path in VASP 6.6.1 (a patched build). On the cases calculated so far, the main method missed its check against published measurements, most of them taken from abstracts or at second hand: a crystal's lowest limit in shear differed from the stress at an indenter's first pop-in by 38% (1.9 GPa) at the median of 22 crystals, and was the higher in 12, and the order was right in 83% of the pairs whose measurements differ by over 30%."}], "members": [{"member": "tension along [0 0 0 1]", "note": "In r²SCAN the path becomes unstable at about 25.3% strain and 60.9 GPa, which is 96% of its highest stress, by a soft phonon at Γ. Beyond that the crystal would leave this path. It may fail there, or turn into a less symmetric form that carries more, which wasn't followed.", "r2SCAN": 63.6, "PBEsol": 66.0, "RPBE": 58.1}, {"member": "tension along [1 0 -1 0]", "r2SCAN": 54.0, "PBEsol": 57.2, "RPBE": 50.6}, {"member": "tension along [2 -1 -1 0]", "note": "In r²SCAN the path becomes unstable at very roughly 17.7% strain and 68.9 GPa, which is 92% of its highest stress, by a long elastic wave that runs along about (0, -1, 0) in x, y and z and moves the atoms along (0, 0, -1). The tests place it only between 68.7 and 71.9 GPa. Beyond that the crystal would leave this path. It may fail there, or turn into a less symmetric form that carries more, which wasn't followed.", "r2SCAN": 75.0, "PBEsol": 78.0, "RPBE": 69.6}, {"member": "shear on (0 0 0 1) along [1 -1 0 0]", "r2SCAN": 46.4, "PBEsol": 48.4, "RPBE": 42.6}, {"member": "shear on (0 0 0 1) along [2 -1 -1 0]", "r2SCAN": 46.6, "PBEsol": 48.5, "RPBE": 42.8}, {"member": "shear on (1 0 -1 0) along [-1 2 -1 0]", "r2SCAN": 64.6, "PBEsol": 69.5, "RPBE": 60.3}], "agreement": {"margin": 0.2, "all methods": {"on_each_member's_sign": {"agree": 6, "disagree": 0}, "on_each_pair's_order": {"agree": 14, "disagree": 0, "too_close_to_tell": 1}}, "PBEsol against r2SCAN": {"on_each_member's_sign": {"agree": 6, "disagree": 0}, "on_each_pair's_order": {"agree": 14, "disagree": 0, "too_close_to_tell": 1}, "mean_difference": 2.9, "mean_absolute_difference_as_percent_of_the_mean_size": 5.0, "mean_absolute_difference_in_changes_between_members_as_percent_of_their_mean_size": 9.3}, "RPBE against r2SCAN": {"on_each_member's_sign": {"agree": 6, "disagree": 0}, "on_each_pair's_order": {"agree": 14, "disagree": 0, "too_close_to_tell": 1}, "mean_difference": -4.37, "mean_absolute_difference_as_percent_of_the_mean_size": 7.5, "mean_absolute_difference_in_changes_between_members_as_percent_of_their_mean_size": 7.6}}}, {"quantity": "the strain at the peak, in per cent", "methods_and_checks": [{"for": ["tension along [0 0 0 1]", "tension along [1 0 -1 0]", "tension along [2 -1 -1 0]"], "about": "The ideal strength is the first peak of the true stress against the engineering strain, along a path that keeps the cell's periodicity and the symmetry that the load leaves. It is an upper bound for a crystal with no defects, and real ones usually fail far below it. Each functional followed its own path in VASP 6.6.1 (a patched build). On the cases calculated so far, the main method missed its check against published measurements, most of them taken from abstracts or at second hand: the limit in tension should be at least the strength of the best whiskers, nanowires and sheets, and was 2.4 times that at the median of 31 axes. But it was over 10% below in 5, mostly fcc metals along [1 1 0], whose measurements are themselves doubtful. Over all, the order was right in 84% of the pairs whose measurements differ by over 30%."}, {"for": ["shear on (0 0 0 1) along [1 -1 0 0]", "shear on (0 0 0 1) along [2 -1 -1 0]", "shear on (1 0 -1 0) along [-1 2 -1 0]"], "about": "The ideal strength is the first peak of the true stress against the engineering strain, along a path that keeps the cell's periodicity and the symmetry that the load leaves. It is an upper bound for a crystal with no defects, and real ones usually fail far below it. Each functional followed its own path in VASP 6.6.1 (a patched build). On the cases calculated so far, the main method missed its check against published measurements, most of them taken from abstracts or at second hand: a crystal's lowest limit in shear differed from the stress at an indenter's first pop-in by 38% (1.9 GPa) at the median of 22 crystals, and was the higher in 12, and the order was right in 83% of the pairs whose measurements differ by over 30%."}], "members": [{"member": "tension along [0 0 0 1]", "note": "In r²SCAN the path becomes unstable at about 25.3% strain and 60.9 GPa, which is 96% of its highest stress, by a soft phonon at Γ. Beyond that the crystal would leave this path. It may fail there, or turn into a less symmetric form that carries more, which wasn't followed.", "r2SCAN": 32.5, "PBEsol": 35.0, "RPBE": 32.5}, {"member": "tension along [1 0 -1 0]", "r2SCAN": 15.0, "PBEsol": 16.0, "RPBE": 15.0}, {"member": "tension along [2 -1 -1 0]", "note": "In r²SCAN the path becomes unstable at very roughly 17.7% strain and 68.9 GPa, which is 92% of its highest stress, by a long elastic wave that runs along about (0, -1, 0) in x, y and z and moves the atoms along (0, 0, -1). The tests place it only between 68.7 and 71.9 GPa. Beyond that the crystal would leave this path. It may fail there, or turn into a less symmetric form that carries more, which wasn't followed.", "r2SCAN": 25.0, "PBEsol": 27.5, "RPBE": 25.0}, {"member": "shear on (0 0 0 1) along [1 -1 0 0]", "r2SCAN": 31.5, "PBEsol": 28.0, "RPBE": 28.0}, {"member": "shear on (0 0 0 1) along [2 -1 -1 0]", "r2SCAN": 28.0, "PBEsol": 28.0, "RPBE": 28.0}, {"member": "shear on (1 0 -1 0) along [-1 2 -1 0]", "r2SCAN": 28.0, "PBEsol": 31.5, "RPBE": 28.0}], "agreement": {"margin": 2.0, "all methods": {"on_each_member's_sign": {"agree": 6, "disagree": 0}, "on_each_pair's_order": {"agree": 9, "disagree": 1, "too_close_to_tell": 5}}, "PBEsol against r2SCAN": {"on_each_member's_sign": {"agree": 6, "disagree": 0}, "on_each_pair's_order": {"agree": 9, "disagree": 1, "too_close_to_tell": 5}, "mean_difference": 1.0, "mean_absolute_difference_as_percent_of_the_mean_size": 8.1, "mean_absolute_difference_in_changes_between_members_as_percent_of_their_mean_size": 41.1}, "RPBE against r2SCAN": {"on_each_member's_sign": {"agree": 6, "disagree": 0}, "on_each_pair's_order": {"agree": 11, "disagree": 0, "too_close_to_tell": 4}, "mean_difference": -0.583, "mean_absolute_difference_as_percent_of_the_mean_size": 2.2, "mean_absolute_difference_in_changes_between_members_as_percent_of_their_mean_size": 16.4}}}]}